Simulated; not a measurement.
{"subject": "Segregation of S to the (11-21)[1-100] symmetric tilt boundary of Ru (hcp)", "series": ["Guests at the (11-21)[1-100] symmetric tilt boundary of Ru (hcp), in which the guest changes", "S at the grain boundaries of Ru (hcp), in which the boundary changes", "S at the (11-21)[1-100] symmetric tilt boundary of hcp metals, in which the host changes"], "method": "Plane-wave PAW r²SCAN, at a cutoff of 450 eV, with no spin–orbit coupling, zero-point energy or entropy. The periodic cell has 160 sites and one guest for every 0.84 nm² of the boundary, 9.4 Å from its images. Its size is fixed, and its second boundary, whose atoms are held, is 12.9 Å away. The learned potential PET-MAD proposed forms at the boundary from 58 starts. r²SCAN relaxed 7 of those forms, mostly the likeliest to be lowest. The perfect crystal, in a cell of 96 sites, was searched likewise. The starts had the guest both on sites and in holes, and an atom that it replaces goes to the perfect crystal. A guest beside a vacancy wasn't tried, and a large one may lie lower there. Relaxations ran to 0.015 eV/Å, looser than the program's default, on 5 k-points with a Gaussian smearing of 0.25 eV. Each energy is a single point on 29 k-points, at a smearing of 0.15 eV, with a search for lower electronic states, extrapolated to no smearing. In those the program solves a few k-points and interpolates to the rest, which isn't its default, and the search's trials take a coarser mesh. The other cells' meshes are about as dense. The other methods are such single points on r²SCAN's lowest structures, scaled to their own volume of Ru: PBEsol (360 eV, lengths × 0.9954) and RPBE (360 eV, lengths × 1.0116). Neighbours are an element's atoms up to 1.25 times as far as its nearest. A segregation energy is a form's energy less that of the guest's lowest form in the perfect crystal, so a negative one means that the boundary binds it. Whether the guest would dissolve or precipitate isn't tested.", "known_errors": "In our tests on 14 cases in metals, twice the area moved the lowest segregation energy by 0.04 eV on average (6% of the mean size, and at most 0.20 eV), and the change in the work of separation by 0.05 eV on average (5% of the mean size, and at most 0.39 eV). Harder searches on other potentials found a form over 0.05 eV lower, in the bulk or at the boundary, in none of 40 random cases, and on the faces in 1 of 40.", "lab_check": "This sort missed its lab check, of segregation energies in metals. Differences between guests' enthalpies in one metal were off by 0.43 eV, or 139% of their measured size. The median of three of our higher-energy boundaries stood for a polycrystal. Ours is the lowest site's energy at 0 K, while a measurement is made hot, and averages over many sites.", "clean_boundary": {"method": "r²SCAN", "crystal": "hcp", "disorientation_deg": 35.21, "energy_J_m2": 0.995, "excess_volume_A": 0.05, "work_of_separation_J_m2": 6.13, "roomiest_hole_radius_A": 1.89, "roomiest_hole_radius_in_the_bulk_A": 1.89, "repeat_in_coincidence_cells": 1, "found_by": "A search of 2,897 trials on interatomic potentials, ranked by the learned PET-MAD, varied the grains' slide, the boundary's number of atoms and its repeat, at the crystal's composition. r²SCAN relaxed the lowest candidates, and this is the lowest of those that ended soundly, or the simplest that ties with it."}, "in_the_perfect_crystal": [{"form": "in place of Ru", "r²SCAN": {"site_without_the_guest": {"neighbours": "12 Ru at a mean 2.67 Å", "Voronoi_volume_A3": 13.5}, "guest_off_that_site_A": 0.47, "guest_to_neighbours_A": {"Ru": [2.36, 2.37, 2.53, 2.53, 2.54, 2.54, 2.8, 2.81]}, "guest_Voronoi_volume_A3": 13.7, "largest_move_of_the_host_A": 0.06, "guest_Bader_charge_e": -0.56}}], "at_the_boundary": [{"form": "in place of Ru, 1.3 Å from the plane (the roomiest site)", "such_places_per_nm2": 9.55, "r²SCAN": {"site_without_the_guest": {"neighbours": "12 Ru at a mean 2.70 Å", "Voronoi_volume_A3": 13.7}, "guest_to_neighbours_A": {"Ru": [2.37, 2.4, 2.43, 2.49, 2.51, 2.62, 2.67, 2.68]}, "guest_Voronoi_volume_A3": 13.2, "largest_move_of_the_host_A": 0.36, "guest_Bader_charge_e": -0.58, "segregation_energy_eV": -1.4}}, {"form": "in place of Ru, 0.7 Å from the plane", "such_places_per_nm2": 9.55, "r²SCAN": {"site_without_the_guest": {"neighbours": "12 Ru at a mean 2.71 Å", "Voronoi_volume_A3": 13.7}, "guest_off_that_site_A": 0.31, "guest_to_neighbours_A": {"Ru": [2.39, 2.4, 2.47, 2.48, 2.5, 2.54, 2.65, 2.79, 2.95]}, "guest_Voronoi_volume_A3": 13.2, "largest_move_of_the_host_A": 0.24, "guest_Bader_charge_e": -0.58, "segregation_energy_eV": -1.4}}, {"form": "in place of Ru, on the plane", "such_places_per_nm2": 4.77, "r²SCAN": {"site_without_the_guest": {"neighbours": "12 Ru at a mean 2.70 Å", "Voronoi_volume_A3": 13.7}, "guest_off_that_site_A": 0.4, "guest_to_neighbours_A": {"Ru": [2.38, 2.4, 2.41, 2.42, 2.42, 2.68, 2.85, 2.88, 2.92, 2.96]}, "guest_Voronoi_volume_A3": 13.3, "largest_move_of_the_host_A": 0.26, "guest_Bader_charge_e": -0.57, "segregation_energy_eV": -1.17}}, {"form": "in place of Ru, 1.9 Å from the plane", "such_places_per_nm2": 9.55, "r²SCAN": {"site_without_the_guest": {"neighbours": "12 Ru at a mean 2.68 Å", "Voronoi_volume_A3": 13.6}, "guest_off_that_site_A": 0.36, "guest_to_neighbours_A": {"Ru": [2.34, 2.4, 2.44, 2.45, 2.55, 2.64, 2.65, 2.71, 2.84]}, "guest_Voronoi_volume_A3": 13.1, "largest_move_of_the_host_A": 0.54, "guest_Bader_charge_e": -0.58, "segregation_energy_eV": -1.05}}, {"form": "in place of Ru, 2.2 Å from the plane (the tightest site)", "such_places_per_nm2": 9.55, "r²SCAN": {"site_without_the_guest": {"neighbours": "12 Ru at a mean 2.67 Å", "Voronoi_volume_A3": 13.4}, "guest_off_that_site_A": 0.62, "guest_to_neighbours_A": {"Ru": [2.28, 2.33, 2.4, 2.41, 2.61, 2.66, 2.67]}, "guest_Voronoi_volume_A3": 13.5, "largest_move_of_the_host_A": 0.17, "guest_Bader_charge_e": -0.56, "segregation_energy_eV": -0.32}}, {"form": "in place of Ru, 2.8 Å from the plane", "such_places_per_nm2": 9.55, "r²SCAN": {"site_without_the_guest": {"neighbours": "12 Ru at a mean 2.67 Å", "Voronoi_volume_A3": 13.4}, "guest_off_that_site_A": 0.65, "guest_to_neighbours_A": {"Ru": [2.32, 2.33, 2.43, 2.43, 2.49, 2.59, 2.8, 2.85]}, "guest_Voronoi_volume_A3": 13.5, "largest_move_of_the_host_A": 0.28, "guest_Bader_charge_e": -0.57, "segregation_energy_eV": -0.23}}], "lowest_form": {"segregation_energy_eV": {"r²SCAN": -1.4, "PBEsol": -1.41, "RPBE": -1.26}, "agreement": "The methods agree on the sign. In r²SCAN, PBEsol and RPBE the boundary binds the guest. They span 0.15 eV, or 11% of the largest."}, "cohesion": {"method": "The cell is parted at the weakest cut that was found for the clean boundary (others may be as weak) by 13 Å of vacuum, with a dipole correction, and relaxed. The change in the work of separation is the guest's energy on the faces less that in its lowest form at the boundary (Rice and Wang's measure), so a positive one strengthens it and a negative one embrittles it. This is ideal brittle parting, with no plasticity, and it matters only as far as the guest gathers there. r²SCAN relaxed 5 of the potential's forms on the faces.", "lab_check": "This sort passed its lab check, of the sign of a guest's effect on cohesion in metals. Most of those measurements are loose, and the size of the change is unchecked.", "doubts": ["Some of these results are doubtful; see the notes after them."], "with_the_guest_in_its_lowest_form_on_or_just_under_either_face": {"form": "added, 1.0 Å beyond the outermost plane of a face", "r²SCAN": {"guest_to_neighbours_A": {"Ru": [2.31, 2.32, 2.44, 2.71]}, "largest_move_of_the_host_A": 0.06, "guest_Bader_charge_e": -0.6, "change_in_work_function_eV": 0.17, "segregation_energy_eV": -4.99}, "change_in_work_of_separation_eV_per_guest": {"r²SCAN": -3.58, "PBEsol": -3.42, "RPBE": -3.45}, "at_this_coverage": {"r²SCAN": {"J_m2": -0.68, "percent_of_the_clean_work": -11.2}}, "agreement": "The methods agree on the sign. In r²SCAN, PBEsol and RPBE it lowers the work of separation of the boundary. They span 0.16 eV, or 4% of the largest."}, "with_the_guest_left_where_that_cut_finds_it": {"form": "1.0 Å beyond the outermost plane of a face, with one Ru site left empty on the other face", "r²SCAN": {"site_without_the_guest": {"neighbours": "8 Ru at a mean 2.63 Å"}, "guest_to_neighbours_A": {"Ru": [2.31, 2.32, 2.44, 2.71]}, "largest_move_of_the_host_A": 0.19, "guest_Bader_charge_e": -0.6, "change_in_work_function_eV": 0.17, "segregation_energy_eV": -4.15}, "change_in_work_of_separation_eV_per_guest": {"r²SCAN": -2.75, "PBEsol": -2.44, "RPBE": -2.68}, "at_this_coverage": {"r²SCAN": {"J_m2": -0.53, "percent_of_the_clean_work": -8.6}}, "agreement": "The methods agree on the sign. In r²SCAN, PBEsol and RPBE it lowers the work of this parting, which isn't the easiest. They span 0.31 eV, or 11% of the largest."}, "notes_on_the_results": {"doubts": ["In r²SCAN, on the faces, the cell without the guest is magnetic, which may be an artefact."]}}, "structure": {"about": "The lowest form at the boundary, relaxed in r²SCAN, in Å, from the guest outwards. The boundary is normal to z.", "cell": [[9.367, 0.0, 0.0], [-4.684, 8.943, 0.0], [0.0, 0.0, 25.881]], "atoms": "S 0.00 0.00 0.00; Ru -1.23 -1.77 0.97; Ru -1.41 1.93 -0.26; Ru 0.06 -0.81 -2.29; Ru 1.93 0.30 1.55; Ru 0.87 1.68 -1.64; Ru -2.38 -0.40 -1.03; Ru 0.89 -2.50 -0.33; Ru 2.43 -0.39 -1.05; Ru -0.37 -0.05 2.94; Ru 1.00 2.63 0.96; Ru -2.66 0.35 1.71; Ru 1.10 -2.07 2.33; Ru -1.51 1.22 -2.93; Ru -1.22 2.43 2.31; Ru -1.50 -2.81 -1.66; Ru 3.20 2.05 -0.34; Ru 3.23 -1.97 0.90; Ru 0.01 4.07 -0.99; Ru 1.13 1.98 3.55; Ru 0.83 0.82 -4.23; Ru -2.29 -1.21 -3.59; Ru 0.83 -3.26 -2.94; Ru 2.39 -1.22 -3.58; Ru -0.25 -4.16 1.64; Ru -1.21 -2.48 3.54; Ru -3.84 1.67 -1.64; Ru 3.18 1.24 -2.94; Ru 3.20 -2.83 -1.65; Ru -3.77 2.51 0.91; Ru 1.97 -0.44 4.19; Ru -4.65 0.04 0.24; Ru -3.53 -2.06 2.28; Ru 0.04 3.26 -3.58; Ru -2.28 3.66 -2.27; Ru -2.30 -4.33 0.24; Ru 2.39 3.69 -2.28; Ru -2.73 -0.44 4.21; Ru 2.39 -4.47 0.24; Ru 0.04 -1.63 -4.86; Ru 4.29 -0.06 2.87; Ru -1.17 1.59 4.84; Ru 4.72 -0.79 -2.27; Ru -3.55 1.98 3.57; Ru -0.39 -0.86 5.47; Ru 3.51 -2.48 3.57; Ru 2.00 4.41 2.90; Ru -1.52 0.40 -5.50; Ru 1.18 -2.88 4.85; Ru -3.85 0.81 -4.24; Ru -1.52 -3.66 -4.23; Ru -0.36 4.03 4.21; Ru -2.68 4.44 2.93; Ru 5.49 -2.43 -0.36; Ru -2.30 2.84 -4.87; Ru 2.38 2.85 -4.87; Ru 3.51 1.58 4.83; Ru 4.41 -4.13 1.67; Ru -4.68 4.09 -1.00; Ru 1.18 1.18 6.14; Ru 3.16 0.40 -5.51; Ru 3.17 -3.67 -4.23; Ru 0.04 2.43 -6.15; Ru -4.63 3.25 -3.59; Ru -5.92 2.38 2.29; Ru 0.81 -0.01 -6.80; Ru 1.96 3.61 5.48; Ru -2.31 -2.04 -6.15; Ru 0.82 -4.07 -5.51; Ru 2.38 -2.04 -6.15; Ru 4.72 -1.63 -4.87; Ru 4.30 -0.85 5.49; Ru 5.51 -3.24 -2.93; Ru -1.15 -3.30 6.14; Ru -2.72 3.62 5.49; Ru -3.50 1.18 6.14; Ru 1.96 -1.26 6.78; Ru -2.72 -1.27 6.79; Ru -0.37 3.21 6.79; Ru -1.16 0.77 7.43; Ru -5.05 4.03 4.20; Ru 3.53 -3.29 6.14; Ru -3.87 -0.01 -6.80; Ru 0.03 -2.46 -7.45; Ru -2.31 2.02 -7.45; Ru 2.38 2.02 -7.45; Ru -4.65 2.43 -6.15; Ru 5.86 -2.88 4.84; Ru -1.53 -0.44 -8.09; Ru -0.37 -1.67 8.07; Ru 3.52 0.77 7.43; Ru -1.53 4.46 -6.80; Ru 1.19 -3.70 7.43; Ru 3.16 -0.44 -8.09; Ru 1.97 2.81 8.07; Ru 5.50 -4.07 -5.51; Ru 1.19 0.37 8.71; Ru 0.00 1.59 -8.73; Ru -2.71 2.81 8.07; Ru -5.06 3.21 6.79; Ru 0.81 4.03 -8.09; Ru 4.72 -2.46 -7.45; Ru 4.32 -1.67 8.06; Ru -3.49 0.37 8.71; Ru 0.84 -0.84 -9.40; Ru 2.34 -2.89 -8.73; Ru -2.34 -2.89 -8.73; Ru -0.36 2.40 9.35; Ru -1.15 -4.10 8.70; Ru 1.98 -2.07 9.35; Ru -3.87 4.03 -8.09; Ru -2.71 -2.07 9.35; Ru -4.69 1.58 -8.73; Ru -1.14 -0.04 10.00; Ru 5.87 -3.70 7.43; Ru -1.50 3.63 -9.40; Ru -3.84 -0.84 -9.40; Ru -6.21 4.46 -6.80; Ru 3.53 -4.10 8.71; Ru 2.34 1.18 -10.00; Ru -2.35 1.18 -10.00; Ru -0.01 -3.30 -10.00; Ru 3.54 -0.04 10.00; Ru -1.47 -1.27 -10.62; Ru -5.05 2.40 9.35; Ru -0.36 -2.48 10.65; Ru 1.20 4.43 10.00; Ru 1.98 2.00 10.65; Ru 0.87 3.20 -10.62; Ru 3.21 -1.27 -10.62; Ru -2.70 2.00 10.65; Ru 1.20 -0.45 11.29; Ru -0.16 0.87 -11.34; Ru -3.48 4.44 10.00; Ru 4.68 -3.30 -10.00; Ru -3.81 3.20 -10.62; Ru 4.32 -2.47 10.65; Ru -6.18 3.63 -9.40; Ru -3.49 -0.45 11.29; Ru -0.33 1.58 11.93; Ru -1.14 4.02 11.29; Ru 2.18 -3.60 -11.34; Ru -2.51 -3.60 -11.34; Ru 1.14 -1.27 -12.06; Ru -4.85 0.87 -11.34; Ru 2.02 -2.90 11.93; Ru -1.20 3.20 -12.06; Ru -2.67 -2.90 11.93; Ru -3.54 -1.27 -12.06; Ru -1.17 -0.84 12.60; Ru 2.02 1.18 -12.68; Ru -2.66 1.18 -12.68; Ru -5.01 1.58 11.93; Ru -0.32 -3.30 -12.68; Ru 3.51 -0.84 12.60; Ru 1.17 3.63 12.60; Ru -5.83 4.02 11.29; Ru -3.51 3.63 12.60; Ru -5.88 3.20 -12.06; Ru 4.36 -3.30 -12.68"}, "run_times": ["relaxations with the learned potential PET-MAD, which propose the guest's sites, 3 runs (96 to 160 atoms): 98 to 824 s each on 16 vCPUs (AMD EPYC).", "r²SCAN relaxation, 3 runs (96 to 97 atoms): 79 to 287 s each on 8 vCPUs (AMD EPYC).", "r²SCAN single point, with a search for lower electronic states, in the DFT code, 2 runs (96 atoms): 659 to 876 s each on 8 vCPUs (AMD EPYC).", "PBEsol stresses of the perfect crystal, for its lattice, in the DFT code (2 atoms): 13 s on 16 vCPUs (AMD EPYC).", "PBEsol single point, with a search for lower electronic states, in the DFT code, 2 runs (96 atoms): 295 to 444 s each on 8 vCPUs (AMD EPYC).", "RPBE stresses of the perfect crystal, for its lattice, in the DFT code (2 atoms): 13 s on 16 vCPUs (AMD EPYC).", "RPBE single point, with a search for lower electronic states, in the DFT code, 2 runs (96 atoms): 255 to 619 s each on 8 vCPUs (AMD EPYC).", "r²SCAN relaxation, 17 runs (160 to 161 atoms): 11 to 102 s each on one H200.", "r²SCAN relaxation, 4 runs (160 atoms): 16 to 59 s each on one H100.", "r²SCAN single point, with a search for lower electronic states, in the DFT code, 11 runs (160 to 161 atoms): 57 to 277 s each on one H200.", "r²SCAN single point, with a search for lower electronic states, in the DFT code, 3 runs (160 to 161 atoms): 68 to 325 s each on one H100.", "PBEsol single point, with a search for lower electronic states, in the DFT code, 2 runs (160 atoms): 30 to 60 s each on one H100.", "PBEsol single point, with a search for lower electronic states, in the DFT code, 3 runs (160 to 161 atoms): 25 to 104 s each on one H200.", "RPBE single point, with a search for lower electronic states, in the DFT code, 4 runs (160 to 161 atoms): 29 to 73 s each on one H200.", "RPBE single point, with a search for lower electronic states, in the DFT code (160 atoms): 30 s on one H100."]}